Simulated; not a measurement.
{"material": "P2₁/c NdSe₂(100) on F-43m BeTe(110)", "family": "junctions of semiconductors and insulators", "design": {"substrate": "BeTe", "film": "NdSe2", "fit": 1}, "method": "One abrupt interface between two stoichiometric slabs in vacuum, at 0 K, with the film strained to the substrate. Indices are on the axes of each space group's standard setting. Each crystal was relaxed beforehand in r²SCAN+rVV10 in VASP. The learned potential PET-MAD ranked its faces and endings, and with D3 chose the arrangement, and but for magnetic metals and some other magnets set the film's thinning and inner displacements and each slab's far face, which DFT holds as they are. r²SCAN+rVV10 in our DFT code (PAW, 480 eV, dipole correction) relaxed up to 6 Å on each side of the interface, and the same atoms of each slab alone, for up to three pairs of endings. The values are those of the pair with the highest work of separation less the cost of its two cuts, which is the potential's less what the bare slabs gain in DFT. Band edges are those of the unstrained bulk crystals in HSE06, plus any spin–orbit shift from r²SCAN in VASP, lined up by the atoms' potentials in each slab's middle, and followed to the interface along any field there.", "check_against_measurements": {"summary": "The valence offsets were compared with published measurements on 103 pairs, whatever face was measured, and the conduction offsets on 40, many of them derived from measured gaps. They were 0.91 and 0.93 eV off (root mean square). Half of the valence offsets were within 0.38 eV, but 19 missed by over 1 eV, and the worst by 3.9 eV. Sorted afterwards, those with a face that is said to be made neutral by a partly filled plane, or with a warning of a field, did no better than predicting no change, and those with a gap of over 6 eV were about 1.2 eV off. The work and the dipole are unchecked. About a fifth of the library was added after this comparison: most of its magnets, ordered alloys and semimetals, every crystal of over 24 atoms, and those with Pr, Nd or a noble gas.", "properties": {"valence offset": {"bar": "missed, with a mean error in a change of 0.92 eV, against a bar of 0.35 and 1.76 for predicting no change", "least_change_taken_as_resolved": "0.95 eV"}, "conduction offset": {"bar": "missed, with a mean error in a change of 0.70 eV, against a bar of 0.35 and 1.42 for predicting no change", "least_change_taken_as_resolved": "0.95 eV"}}}, "known_limit": "Our DFT code often warns that a k-mesh, which is shifted off Γ, lacks the crystal's symmetry. For 107 bulk crystals with that warning, the HSE06 gaps were within 0.1 eV of VASP's. Its effect on the slabs is untested.", "warnings": ["The 4f electrons of Nd are held in the core, as for a trivalent atom, by pslibrary's PAW files with an added f projector that was set by agreement with VASP.", "In real NdSe₂, 4f levels can lie inside this gap, which may then be narrower, and neither code has them.", "Nothing tests how far the two crystals would react in time, or whether this interface could be grown. Other faces, endings or oxygen contents can give very different values."], "caution": "Some of these results are doubtful; see the notes after them.", "substrate": {"formula": "BeTe", "space_group": "F-43m", "lattice_lengths_A": [5.645, 5.645, 5.645], "face": "(110)", "cells_in_the_ending": 1, "outer_planes_before_relaxing": "BeTe, BeTe at 2.0 Å", "on_the_relaxed_bare_face": "each element's outermost atom lies at a depth of 0.0 Å for Te and 0.6 Å for Be", "hse06_gap_eV": 2.38, "r2scan_rvv10_gap_without_spin_orbit_coupling_eV": 2.3, "spin_orbit_coupling_included": true, "bare_ionisation_energy_eV": 5.42, "bare_electron_affinity_eV": 3.04}, "film": {"formula": "NdSe2", "space_group": "P2_1/c", "lattice_lengths_A": [8.487, 4.184, 8.402], "face": "(100)", "cells_in_the_ending": 1, "outer_planes_before_relaxing": "Se₂, Nd₂ at 0.8 Å", "on_the_relaxed_bare_face": "each element's outermost atom lies at a depth of 0.0 Å for Se and 0.9 Å for Nd", "note": "The lattice lengths are the unstrained crystal's, and the bare levels the strained film's.", "hse06_gap_eV": 0.44, "r2scan_rvv10_gap_without_spin_orbit_coupling_eV": 0.17, "spin_orbit_coupling_included": true, "bare_ionisation_energy_eV": 5.39, "bare_electron_affinity_eV": 4.94}, "fit": "2 cells of NdSe₂(100) on 3 of BeTe(110), with [010] along [1-10], in 67.6 Å² and 132 atoms; the film is strained by +0.8% and −4.6% in the plane and +1.6% along its normal", "values": {"valence_offset_eV": -0.29, "conduction_offset_eV": -2.23, "work_of_separation_J_per_m2": 0.55, "shortest_distance_across_A": 2.3, "interface_dipole_eV": -0.32, "alignment": "staggered (type II), with the lower conduction edge in NdSe₂ and the higher valence edge in BeTe"}, "standard_errors": {"valence_offset_eV": 0.2, "conduction_offset_eV": 0.2, "interface_dipole_eV": 0.2}, "definitions": {"valence_offset_eV": "The film's valence edge less the substrate's.", "conduction_offset_eV": "The film's conduction edge less the substrate's.", "work_of_separation_J_per_m2": "The energy to part the interface into two relaxed slabs, with the film still strained.", "shortest_distance_across_A": "The shortest distance between an atom of the substrate and one of the film.", "interface_dipole_eV": "How far joining raises the film's levels against the substrate's, from where a common vacuum level puts them.", "standard_errors": "Rough allowances for tied endings, a field in a slab, charge in r²SCAN's bands or a semimetal's gap on the k-mesh. They aren't statistical, and leave out the method's own error."}, "search": ["the learned potential PET-MAD, with D3's dispersion, relaxed 32 placings, and has a work of separation of 0.60 J/m² for this one", "BeTe ends, before relaxing and in one cell of its face, in BeTe, BeTe at 2.0 Å", "NdSe₂ ends, before relaxing and in one cell of its face, in Se₂, Nd₂ at 0.8 Å", "the potential has no spin, and was given La in place of Nd"], "other_endings": [], "bonding": "shortest distance across 2.30 Å (Se–Be, the film's atom first); contacts within 1.17 times their covalent radii and 0.7 Å of both atoms' shortest: Se–Be 4.4 per nm² at 2.30–2.40 Å, Nd–Te 4.4 per nm² at 3.16–3.35 Å", "structure": {"cell_A": [[3.992, 0.0, 0.0], [0.0, 16.935, 0.0], [0.0, 0.0, 57.6]], "symbols": "Be Te Be Te Be Te Be Te Be Te Be Te Be Te Be Te Be Te Be Te Be Te Be Te Be Te Be Te Be Te Be Te Be Te Be Te Be Te Be Te Be Te Be Te Be Te Be Te Be Te Be Te Be Te Be Te Be Te Be Te Se Se Nd Nd Se Se Se Se Nd Nd Se Se Se Se Nd Nd Se Se Se Se Nd Nd Se Se Se Se Nd Nd Se Se Se Se Nd Nd Se Se Se Se Nd Nd Se Se Se Se Nd Nd Se Se Se Se Nd Nd Se Se Se Se Nd Nd Se Se Se Se Nd Nd Se Se Se Se Nd Nd Se Se", "substrate_atoms": 60, "positions_from_the_learned_potential_A": [[2.0, 2.41, 7.3], [0.01, 1.3, 6.66], [0.0, 0.01, 8.74], [2.0, 4.24, 8.82], [2.0, 2.81, 10.81], [0.0, 1.4, 10.79], [0.0, 0.0, 12.78], [2.0, 4.23, 12.78], [2.0, 2.82, 14.78], [0.0, 1.41, 14.78], [0.0, 0.0, 16.78], [2.0, 4.23, 16.78], [2.0, 2.82, 18.77], [0.0, 1.41, 18.77], [3.99, 16.89, 20.78], [1.99, 4.26, 20.65], [2.0, 2.87, 22.6], [0.01, 1.54, 22.62], [3.99, 0.4, 24.75], [1.99, 4.21, 24.56], [2.0, 8.06, 7.3], [0.01, 6.95, 6.66], [0.0, 5.66, 8.74], [2.0, 9.88, 8.82], [2.0, 8.46, 10.81], [0.0, 7.04, 10.79], [0.0, 5.64, 12.78], [2.0, 9.88, 12.78], [2.0, 8.47, 14.78], [0.0, 7.06, 14.78], [0.0, 5.64, 16.78], [2.0, 9.88, 16.78], [2.0, 8.47, 18.77], [0.0, 7.06, 18.77], [3.99, 5.61, 20.7], [1.99, 9.93, 20.73], [1.99, 8.32, 22.53], [3.99, 6.97, 22.65], [3.99, 5.57, 24.68], [1.98, 9.45, 24.59], [2.0, 13.7, 7.3], [0.01, 12.59, 6.66], [0.0, 11.3, 8.74], [2.0, 15.53, 8.82], [2.0, 14.1, 10.81], [0.0, 12.69, 10.79], [0.0, 11.29, 12.78], [2.0, 15.52, 12.78], [2.0, 14.11, 14.78], [0.0, 12.7, 14.78], [0.0, 11.29, 16.78], [2.0, 15.52, 16.78], [2.0, 14.11, 18.77], [0.0, 12.7, 18.77], [3.99, 11.36, 20.88], [2.0, 15.45, 20.82], [1.99, 14.13, 22.98], [3.99, 12.66, 23.07], [3.98, 10.76, 24.84], [2.0, 15.94, 24.67], [2.03, 12.46, 50.94], [1.97, 16.69, 50.94], [0.11, 14.56, 50.02], [3.89, 1.86, 50.02], [2.25, 14.63, 47.64], [1.74, 1.93, 47.64], [3.73, 16.64, 47.64], [0.26, 12.41, 47.64], [1.9, 16.71, 45.23], [2.1, 12.48, 45.23], [3.97, 1.88, 44.4], [0.03, 14.58, 44.4], [2.02, 12.45, 42.16], [1.98, 16.68, 42.16], [0.11, 14.55, 41.33], [3.89, 1.85, 41.33], [2.26, 14.61, 38.97], [1.73, 1.91, 38.97], [3.73, 16.63, 38.97], [0.27, 12.4, 38.97], [1.9, 16.69, 36.61], [2.1, 12.46, 36.61], [3.97, 1.86, 35.77], [0.03, 14.56, 35.78], [2.02, 12.43, 33.54], [1.98, 16.66, 33.54], [0.11, 14.53, 32.71], [3.89, 1.83, 32.7], [2.26, 14.64, 30.4], [1.71, 1.88, 30.21], [3.75, 16.65, 30.31], [0.22, 12.37, 30.44], [1.92, 16.56, 27.89], [2.08, 12.55, 28.17], [3.98, 1.64, 26.72], [0.04, 14.44, 27.23], [2.03, 3.99, 50.94], [1.97, 8.22, 50.94], [0.11, 6.09, 50.02], [3.89, 10.33, 50.02], [2.25, 6.16, 47.64], [1.74, 10.4, 47.64], [3.73, 8.17, 47.64], [0.26, 3.94, 47.64], [1.9, 8.24, 45.23], [2.1, 4.01, 45.23], [3.97, 10.35, 44.4], [0.03, 6.11, 44.4], [2.02, 3.98, 42.16], [1.98, 8.21, 42.16], [0.11, 6.08, 41.33], [3.89, 10.31, 41.33], [2.26, 6.14, 38.97], [1.73, 10.38, 38.97], [3.73, 8.16, 38.97], [0.27, 3.93, 38.97], [1.9, 8.23, 36.61], [2.1, 3.99, 36.61], [3.97, 10.33, 35.77], [0.03, 6.1, 35.78], [2.02, 3.96, 33.54], [1.98, 8.19, 33.54], [0.11, 6.06, 32.71], [3.89, 10.3, 32.7], [2.29, 6.12, 30.19], [1.72, 10.33, 30.33], [3.74, 8.14, 30.22], [0.25, 3.9, 30.15], [1.91, 8.33, 27.83], [2.12, 3.9, 27.77], [0.0, 10.58, 27.13], [0.02, 6.21, 26.85]], "relaxed_positions_A": [[2.0, 2.41, 7.3], [0.01, 1.3, 6.66], [0.0, 0.01, 8.74], [2.0, 4.24, 8.82], [2.0, 2.81, 10.81], [0.0, 1.4, 10.79], [0.0, 0.0, 12.78], [2.0, 4.23, 12.78], [2.0, 2.82, 14.78], [0.0, 1.41, 14.78], [0.0, 0.0, 16.78], [2.0, 4.23, 16.78], [2.0, 2.82, 18.77], [0.0, 1.41, 18.77], [3.99, 16.89, 20.77], [2.0, 4.26, 20.67], [2.0, 2.88, 22.61], [0.01, 1.55, 22.62], [3.99, 0.42, 24.73], [1.99, 4.21, 24.61], [2.0, 8.06, 7.3], [0.01, 6.95, 6.66], [0.0, 5.66, 8.74], [2.0, 9.88, 8.82], [2.0, 8.46, 10.81], [0.0, 7.04, 10.79], [0.0, 5.64, 12.78], [2.0, 9.88, 12.78], [2.0, 8.47, 14.78], [0.0, 7.06, 14.78], [0.0, 5.64, 16.78], [2.0, 9.88, 16.78], [2.0, 8.47, 18.77], [0.0, 7.06, 18.77], [3.99, 5.6, 20.69], [1.99, 9.92, 20.76], [1.99, 8.31, 22.56], [3.99, 6.96, 22.65], [3.99, 5.59, 24.68], [1.99, 9.43, 24.63], [2.0, 13.7, 7.3], [0.01, 12.59, 6.66], [0.0, 11.3, 8.74], [2.0, 15.53, 8.82], [2.0, 14.1, 10.81], [0.0, 12.69, 10.79], [0.0, 11.29, 12.78], [2.0, 15.52, 12.78], [2.0, 14.11, 14.78], [0.0, 12.7, 14.78], [0.0, 11.29, 16.78], [2.0, 15.52, 16.78], [2.0, 14.11, 18.77], [0.0, 12.7, 18.77], [3.99, 11.36, 20.88], [2.0, 15.46, 20.84], [2.0, 14.15, 22.99], [3.99, 12.67, 23.09], [3.98, 10.76, 24.84], [2.0, 15.97, 24.72], [2.03, 12.47, 50.83], [1.97, 16.7, 50.83], [0.11, 14.57, 49.91], [3.89, 1.87, 49.91], [2.25, 14.64, 47.53], [1.74, 1.94, 47.53], [3.73, 16.65, 47.53], [0.27, 12.42, 47.53], [1.9, 16.72, 45.12], [2.1, 12.49, 45.12], [3.97, 1.89, 44.29], [0.03, 14.59, 44.29], [2.02, 12.46, 42.05], [1.98, 16.69, 42.05], [0.11, 14.56, 41.22], [3.89, 1.86, 41.22], [2.27, 14.62, 38.86], [1.73, 1.92, 38.86], [3.73, 16.64, 38.86], [0.27, 12.41, 38.85], [1.9, 16.7, 36.5], [2.1, 12.47, 36.5], [3.97, 1.87, 35.66], [0.03, 14.57, 35.67], [2.02, 12.44, 33.43], [1.98, 16.67, 33.43], [0.11, 14.54, 32.6], [3.89, 1.84, 32.59], [2.24, 14.66, 30.36], [1.73, 1.88, 30.17], [3.75, 16.66, 30.25], [0.22, 12.37, 30.41], [1.91, 16.52, 27.87], [2.08, 12.55, 28.2], [3.98, 1.64, 26.79], [0.04, 14.4, 27.21], [2.03, 4.0, 50.83], [1.97, 8.23, 50.83], [0.11, 6.1, 49.91], [3.89, 10.34, 49.91], [2.25, 6.17, 47.53], [1.74, 10.41, 47.53], [3.73, 8.19, 47.53], [0.27, 3.96, 47.53], [1.9, 8.26, 45.12], [2.1, 4.02, 45.12], [3.97, 10.36, 44.29], [0.03, 6.12, 44.29], [2.02, 3.99, 42.05], [1.98, 8.22, 42.05], [0.11, 6.09, 41.22], [3.89, 10.33, 41.22], [2.27, 6.16, 38.86], [1.73, 10.39, 38.86], [3.73, 8.17, 38.86], [0.27, 3.94, 38.85], [1.9, 8.24, 36.5], [2.1, 4.0, 36.5], [3.97, 10.34, 35.66], [0.03, 6.11, 35.67], [2.02, 3.97, 33.43], [1.98, 8.21, 33.43], [0.11, 6.08, 32.6], [3.89, 10.31, 32.59], [2.26, 6.15, 30.16], [1.74, 10.33, 30.3], [3.72, 8.15, 30.17], [0.27, 3.9, 30.1], [1.9, 8.35, 27.8], [2.14, 3.9, 27.76], [0.01, 10.62, 27.16], [0.0, 6.24, 26.88]], "largest_force_eV_per_A": 0.012}, "notes_on_the_results": {"warnings": ["In r²SCAN's narrower gaps the two crystals' bands overlap, so charge that passes between them may make the offsets too small."]}, "run_times": ["structure search with the learned potential PET-MAD and D3 (132 atoms): 282 s on 16 vCPUs (AMD EPYC).", "r²SCAN+rVV10 potentials and edges of a bulk crystal in our DFT code, 2 runs (2 to 12 atoms): 4 to 17 s each on 16 vCPUs (AMD EPYC).", "HSE06 band edges of a bulk crystal in our DFT code (2 atoms): 6 s on 16 vCPUs (Intel Xeon).", "HSE06 band edges of a bulk crystal in our DFT code (12 atoms): 132 s on 16 vCPUs (Intel Xeon).", "r²SCAN+rVV10 relaxation of a slab in our DFT code, 3 runs (60 to 132 atoms): 47 to 495 s each on 16 vCPUs (Intel Xeon).", "r²SCAN+rVV10 single point of a slab in our DFT code, 3 runs (60 to 132 atoms): 61 to 308 s each on 16 vCPUs (Intel Xeon)."]}